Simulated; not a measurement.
{"series": "Selective deposition: MoO₂Cl₂ [dichlorodioxomolybdenum] on a layer of BuCCH [1-hexyne] on each surface", "what_changes": "the surface", "about": "These values are gathered from the members' own records, and the series may have further members that aren't given here. A pair of members is compared in the methods that have both. The methods disagree on it if two put it in opposite orders, each by more than any stated margin, and it's otherwise too close to tell if one is within that margin. Signs are counted likewise. A percentage is null where the mean size is within the margin. Agreement between methods doesn't show that they're right.", "quantities": [{"quantity": "the whole precursor's adsorption energy on the full layer, in eV", "methods_and_checks": ["Plane-wave PAW DFT on slabs in the DFT code. Learned potentials proposed the structures, r²SCAN+rVV10 converged them, and any other method is a single point on those. Energies have no zero-point terms. Each member has the fastest of its searched reactions, by transition-state theory at 250 °C and 10 Pa, so the sort can change along the series. A product can fall back until its by-product leaves, or until a further step uses it up, which is assumed to take a second. An H atom that splits off an arriving molecule on a metal is assumed not to return. The layer is one packing in a small periodic cell, on an ideal slab, and a missing molecule repeats in every cell. A real layer has a range of gaps, and boundaries and dirt, and can spread aside to make room. A co-reactant can also change it, as by hydrolysing a silane's remaining ligands. So these numbers don't say whether a real film grows. No barrier in a layer has been checked against a measurement. Forty cases on layers were searched again, from another seed and with twice the effort. In r²SCAN+rVV10, 76 bound states moved by 0.06 eV on average (5% of the binding), and three were lower by 0.2 to 0.9 eV. 126 reactions' tops moved by 0.15 eV (13% of their mean distance from the gas's level): 12 were lower by 0.2 to 1.3 eV, and 14 higher by 0.2 to 1.0. So the fastest rate at 250 °C moved over a hundredfold on 17 of 75 faces. Both searches share their potentials and their rules for sites, and can miss the same path. These are calculated steps on ideal slabs, and no forecast of whether or where a film grows, even where the methods agree. A rule that we built on such steps called 22 of 50 published cases of selective deposition rightly (44%), where always saying “no selectivity” gets 25."], "members": [{"member": "bare Mo(110)", "r²SCAN+rVV10": -0.46, "rev-vdW-DF2": -0.39, "optB88-vdW": -0.54}, {"member": "bare TiN(100)", "r²SCAN+rVV10": -0.52, "rev-vdW-DF2": -0.44, "optB88-vdW": -0.6}], "agreement": {"margin": 0.1, "all methods": {"on_each_member's_sign": {"agree": 2, "disagree": 0}, "on_each_pair's_order": {"agree": 0, "disagree": 0, "too_close_to_tell": 1}}, "rev-vdW-DF2 against r²SCAN+rVV10": {"on_each_member's_sign": {"agree": 2, "disagree": 0}, "on_each_pair's_order": {"agree": 0, "disagree": 0, "too_close_to_tell": 1}, "mean_difference": 0.075, "mean_absolute_difference_as_percent_of_the_mean_size": 15.3, "mean_absolute_difference_in_changes_between_members_as_percent_of_their_mean_size": null}, "optB88-vdW against r²SCAN+rVV10": {"on_each_member's_sign": {"agree": 2, "disagree": 0}, "on_each_pair's_order": {"agree": 0, "disagree": 0, "too_close_to_tell": 1}, "mean_difference": -0.08, "mean_absolute_difference_as_percent_of_the_mean_size": 16.3, "mean_absolute_difference_in_changes_between_members_as_percent_of_their_mean_size": null}}}, {"quantity": "the energy of the fastest reaction's top on the full layer, from the reactants, in eV", "methods_and_checks": ["Plane-wave PAW DFT on slabs in the DFT code. Learned potentials proposed the structures, r²SCAN+rVV10 converged them, and any other method is a single point on those. Energies have no zero-point terms. Each member has the fastest of its searched reactions, by transition-state theory at 250 °C and 10 Pa, so the sort can change along the series. A product can fall back until its by-product leaves, or until a further step uses it up, which is assumed to take a second. An H atom that splits off an arriving molecule on a metal is assumed not to return. The layer is one packing in a small periodic cell, on an ideal slab, and a missing molecule repeats in every cell. A real layer has a range of gaps, and boundaries and dirt, and can spread aside to make room. A co-reactant can also change it, as by hydrolysing a silane's remaining ligands. So these numbers don't say whether a real film grows. No barrier in a layer has been checked against a measurement. Forty cases on layers were searched again, from another seed and with twice the effort. In r²SCAN+rVV10, 76 bound states moved by 0.06 eV on average (5% of the binding), and three were lower by 0.2 to 0.9 eV. 126 reactions' tops moved by 0.15 eV (13% of their mean distance from the gas's level): 12 were lower by 0.2 to 1.3 eV, and 14 higher by 0.2 to 1.0. So the fastest rate at 250 °C moved over a hundredfold on 17 of 75 faces. Both searches share their potentials and their rules for sites, and can miss the same path. These are calculated steps on ideal slabs, and no forecast of whether or where a film grows, even where the methods agree. A rule that we built on such steps called 22 of 50 published cases of selective deposition rightly (44%), where always saying “no selectivity” gets 25."], "members": [{"member": "bare Mo(110)", "note": "MoO₂Cl₂ → MoO₂Cl* + Cl*. Its top is a constrained structure, and no saddle. Somewhere on its path inhibitors have moved across the face, with no barrier calculated for that.", "r²SCAN+rVV10": 1.77, "rev-vdW-DF2": 2.03, "optB88-vdW": 1.73}, {"member": "bare TiN(100)", "note": "MoO₂Cl₂ → MoO₂Cl* + Cl*. Its top is a constrained structure, and no saddle.", "r²SCAN+rVV10": -0.05, "rev-vdW-DF2": 0.3, "optB88-vdW": 0.09}], "agreement": {"margin": 0.1, "all methods": {"on_each_member's_sign": {"agree": 1, "disagree": 0, "too_close_to_tell": 1}, "on_each_pair's_order": {"agree": 1, "disagree": 0}}, "rev-vdW-DF2 against r²SCAN+rVV10": {"on_each_member's_sign": {"agree": 1, "disagree": 0, "too_close_to_tell": 1}, "on_each_pair's_order": {"agree": 1, "disagree": 0}, "mean_difference": 0.305, "mean_absolute_difference_as_percent_of_the_mean_size": 33.5, "mean_absolute_difference_in_changes_between_members_as_percent_of_their_mean_size": 4.9}, "optB88-vdW against r²SCAN+rVV10": {"on_each_member's_sign": {"agree": 1, "disagree": 0, "too_close_to_tell": 1}, "on_each_pair's_order": {"agree": 1, "disagree": 0}, "mean_difference": 0.05, "mean_absolute_difference_as_percent_of_the_mean_size": 9.9, "mean_absolute_difference_in_changes_between_members_as_percent_of_their_mean_size": 9.9}}}, {"quantity": "the whole precursor's adsorption energy on the layer with one molecule missing, in eV", "methods_and_checks": ["Plane-wave PAW DFT on slabs in the DFT code. Learned potentials proposed the structures, r²SCAN+rVV10 converged them, and any other method is a single point on those. Energies have no zero-point terms. Each member has the fastest of its searched reactions, by transition-state theory at 250 °C and 10 Pa, so the sort can change along the series. A product can fall back until its by-product leaves, or until a further step uses it up, which is assumed to take a second. An H atom that splits off an arriving molecule on a metal is assumed not to return. The layer is one packing in a small periodic cell, on an ideal slab, and a missing molecule repeats in every cell. A real layer has a range of gaps, and boundaries and dirt, and can spread aside to make room. A co-reactant can also change it, as by hydrolysing a silane's remaining ligands. So these numbers don't say whether a real film grows. No barrier in a layer has been checked against a measurement. Forty cases on layers were searched again, from another seed and with twice the effort. In r²SCAN+rVV10, 76 bound states moved by 0.06 eV on average (5% of the binding), and three were lower by 0.2 to 0.9 eV. 126 reactions' tops moved by 0.15 eV (13% of their mean distance from the gas's level): 12 were lower by 0.2 to 1.3 eV, and 14 higher by 0.2 to 1.0. So the fastest rate at 250 °C moved over a hundredfold on 17 of 75 faces. Both searches share their potentials and their rules for sites, and can miss the same path. These are calculated steps on ideal slabs, and no forecast of whether or where a film grows, even where the methods agree. A rule that we built on such steps called 22 of 50 published cases of selective deposition rightly (44%), where always saying “no selectivity” gets 25."], "members": [{"member": "bare Mo(110)", "note": "It binds more strongly beyond a barrier to its entry.", "r²SCAN+rVV10": -0.64, "rev-vdW-DF2": -0.5, "optB88-vdW": -0.73}, {"member": "bare TiN(100)", "note": "It binds more strongly beyond a barrier to its entry.", "r²SCAN+rVV10": -0.69, "rev-vdW-DF2": -0.55, "optB88-vdW": -0.78}], "agreement": {"margin": 0.1, "all methods": {"on_each_member's_sign": {"agree": 2, "disagree": 0}, "on_each_pair's_order": {"agree": 0, "disagree": 0, "too_close_to_tell": 1}}, "rev-vdW-DF2 against r²SCAN+rVV10": {"on_each_member's_sign": {"agree": 2, "disagree": 0}, "on_each_pair's_order": {"agree": 0, "disagree": 0, "too_close_to_tell": 1}, "mean_difference": 0.14, "mean_absolute_difference_as_percent_of_the_mean_size": 21.1, "mean_absolute_difference_in_changes_between_members_as_percent_of_their_mean_size": null}, "optB88-vdW against r²SCAN+rVV10": {"on_each_member's_sign": {"agree": 2, "disagree": 0}, "on_each_pair's_order": {"agree": 0, "disagree": 0, "too_close_to_tell": 1}, "mean_difference": -0.09, "mean_absolute_difference_as_percent_of_the_mean_size": 13.5, "mean_absolute_difference_in_changes_between_members_as_percent_of_their_mean_size": null}}}, {"quantity": "the energy of the fastest reaction's top on the layer with one molecule missing, from the reactants, in eV", "methods_and_checks": ["Plane-wave PAW DFT on slabs in the DFT code. Learned potentials proposed the structures, r²SCAN+rVV10 converged them, and any other method is a single point on those. Energies have no zero-point terms. Each member has the fastest of its searched reactions, by transition-state theory at 250 °C and 10 Pa, so the sort can change along the series. A product can fall back until its by-product leaves, or until a further step uses it up, which is assumed to take a second. An H atom that splits off an arriving molecule on a metal is assumed not to return. The layer is one packing in a small periodic cell, on an ideal slab, and a missing molecule repeats in every cell. A real layer has a range of gaps, and boundaries and dirt, and can spread aside to make room. A co-reactant can also change it, as by hydrolysing a silane's remaining ligands. So these numbers don't say whether a real film grows. No barrier in a layer has been checked against a measurement. Forty cases on layers were searched again, from another seed and with twice the effort. In r²SCAN+rVV10, 76 bound states moved by 0.06 eV on average (5% of the binding), and three were lower by 0.2 to 0.9 eV. 126 reactions' tops moved by 0.15 eV (13% of their mean distance from the gas's level): 12 were lower by 0.2 to 1.3 eV, and 14 higher by 0.2 to 1.0. So the fastest rate at 250 °C moved over a hundredfold on 17 of 75 faces. Both searches share their potentials and their rules for sites, and can miss the same path. These are calculated steps on ideal slabs, and no forecast of whether or where a film grows, even where the methods agree. A rule that we built on such steps called 22 of 50 published cases of selective deposition rightly (44%), where always saying “no selectivity” gets 25."], "members": [{"member": "bare Mo(110)", "note": "MoO₂Cl₂ → MoOCl₂* + O*, where the product has changes beyond this equation (1 more O parted from the Mo). Its top is a constrained structure, and no saddle. Somewhere on its path other bonds changed too, or an inhibitor was pushed up.", "r²SCAN+rVV10": -0.36, "rev-vdW-DF2": -0.2, "optB88-vdW": -0.5}, {"member": "bare TiN(100)", "note": "MoO₂Cl₂ → MoO₂Cl₂*, between the inhibitors. Its top is a constrained structure, and no saddle.", "r²SCAN+rVV10": -0.44, "rev-vdW-DF2": -0.17, "optB88-vdW": -0.41}], "agreement": {"margin": 0.1, "all methods": {"on_each_member's_sign": {"agree": 2, "disagree": 0}, "on_each_pair's_order": {"agree": 0, "disagree": 0, "too_close_to_tell": 1}}, "rev-vdW-DF2 against r²SCAN+rVV10": {"on_each_member's_sign": {"agree": 2, "disagree": 0}, "on_each_pair's_order": {"agree": 0, "disagree": 0, "too_close_to_tell": 1}, "mean_difference": 0.215, "mean_absolute_difference_as_percent_of_the_mean_size": 53.8, "mean_absolute_difference_in_changes_between_members_as_percent_of_their_mean_size": null}, "optB88-vdW against r²SCAN+rVV10": {"on_each_member's_sign": {"agree": 2, "disagree": 0}, "on_each_pair's_order": {"agree": 0, "disagree": 0, "too_close_to_tell": 1}, "mean_difference": -0.055, "mean_absolute_difference_as_percent_of_the_mean_size": 21.3, "mean_absolute_difference_in_changes_between_members_as_percent_of_their_mean_size": null}}}]}